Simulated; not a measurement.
{"series": "Adsorption of H on rutile TiO₂(110)", "what_changes": "how the surface is ended", "about": "These values are gathered from the members' own records, and the series may have further members that aren't given here. A pair of members is compared in the methods that have both. The methods disagree on it if two put it in opposite orders, each by more than any stated margin, and it's otherwise too close to tell if one is within that margin. Signs are counted likewise. A percentage is null where the mean size is within the margin. Agreement between methods doesn't show that they're right.", "quantities": [{"quantity": "adsorption energy, in eV", "methods_and_checks": ["Plane-wave PAW DFT, with one adsorbate in a periodic slab's cell. A learned potential proposed the poses, r²SCAN+rVV10 relaxed the best, and the other functionals took its lowest structure, which they relaxed again on metals and left as it was elsewhere, so another form may be lower in them. Each value is for the lowest structure found in which the adsorbate stays whole, counted from the clean slab and the free adsorbate, and is negative for binding. A member that reacted in every start, or in effect in its lowest structure, is missing. Reactions weren't searched for and no barrier was calculated, so a member with no remark on a lower product may be only metastable too. Members can also differ in their cell, as each one's coverage shows, and unlike surfaces in their slab's thickness and in how fully they're ended."], "members": [{"member": "bare rutile TiO₂(110)", "note": "0.9 per nm²; H bonded to the surface's O at 0.96 Å; this state may have a partly filled band, so its energy may depend more than usual on the coverage; its class is unchecked against measurements; its own record has a doubt", "r²SCAN+rVV10": -2.64, "rev-vdW-DF2": -2.71, "RPBE-D3": -2.49, "HSE06-D3": -2.39}, {"member": "chlorinated rutile TiO₂(110), with 2.6 terminal Cl and 2.6 bridging Cl per nm²", "note": "0.9 per nm²; H bonded to the surface's O at 0.98 Å; this state may have a partly filled band, so its energy may depend more than usual on the coverage; its class is unchecked against measurements; its own record has a doubt", "r²SCAN+rVV10": -2.81, "rev-vdW-DF2": -2.85, "RPBE-D3": -2.68, "HSE06-D3": -2.63}, {"member": "fluorinated rutile TiO₂(110), with 5.2 terminal F and 5.2 bridging F per nm²", "note": "0.9 per nm²; H bonded to the surface's F at 1.01 Å; counted from a metastable form of the clean slab; this state may have a partly filled band, so its energy may depend more than usual on the coverage; its class is unchecked against measurements; its own record has a doubt", "r²SCAN+rVV10": -2.83, "rev-vdW-DF2": -2.94, "RPBE-D3": -2.79, "HSE06-D3": -2.61}], "agreement": {"margin": 0.05, "all methods": {"on_each_member's_sign": {"agree": 3, "disagree": 0}, "on_each_pair's_order": {"agree": 2, "disagree": 0, "too_close_to_tell": 1}}, "rev-vdW-DF2 against r²SCAN+rVV10": {"on_each_member's_sign": {"agree": 3, "disagree": 0}, "on_each_pair's_order": {"agree": 2, "disagree": 0, "too_close_to_tell": 1}, "mean_difference": -0.0733, "mean_absolute_difference_as_percent_of_the_mean_size": 2.7, "mean_absolute_difference_in_changes_between_members_as_percent_of_their_mean_size": 36.8}, "RPBE-D3 against r²SCAN+rVV10": {"on_each_member's_sign": {"agree": 3, "disagree": 0}, "on_each_pair's_order": {"agree": 2, "disagree": 0, "too_close_to_tell": 1}, "mean_difference": 0.107, "mean_absolute_difference_as_percent_of_the_mean_size": 3.9, "mean_absolute_difference_in_changes_between_members_as_percent_of_their_mean_size": 57.9}, "HSE06-D3 against r²SCAN+rVV10": {"on_each_member's_sign": {"agree": 3, "disagree": 0}, "on_each_pair's_order": {"agree": 2, "disagree": 0, "too_close_to_tell": 1}, "mean_difference": 0.217, "mean_absolute_difference_as_percent_of_the_mean_size": 7.9, "mean_absolute_difference_in_changes_between_members_as_percent_of_their_mean_size": 36.8}}}]}